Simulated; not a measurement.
{"material": "P4₂/mnm IrO₂(110) on C2/m In₂Si₂O₇(010)", "family": "metals on semiconductors and insulators", "design": {"substrate": "In2Si2O7", "film": "IrO2", "fit": 1}, "method": "One abrupt interface between two stoichiometric slabs in vacuum, at 0 K, with the film strained to the substrate. Indices are on the axes of each space group's standard setting. Each crystal was relaxed beforehand in r²SCAN+rVV10 in VASP. The learned potential PET-MAD ranked its faces and endings, and with D3 chose the arrangement, and but for magnetic metals and some other magnets set the film's thinning and inner displacements and each slab's far face, which DFT holds as they are. r²SCAN+rVV10 in our DFT code (PAW, 480 eV, dipole correction) relaxed up to 6 Å on each side of the interface, and the same atoms of each slab alone, for up to three pairs of endings. The values are those of the pair with the highest work of separation less the cost of its two cuts, which is the potential's less what the bare slabs gain in DFT. Band edges are those of the unstrained bulk crystals in HSE06, plus any spin–orbit shift from r²SCAN in VASP, lined up by the atoms' potentials in each slab's middle, and followed to the interface along any field there.", "check_against_measurements": {"summary": "The barriers were compared with published measurements on 249 pairs, whatever face was measured and with a pair's two barriers related by its measured gap, and were 0.45 eV off for electrons and 0.53 for holes (root mean square), with the largest misses on wide gaps. Their differences between two substrates under one metal beat predicting none, though for electrons only narrowly without the gaps of over 5 eV, but those between two metals on one substrate didn't: they were 0.44 eV off against 0.38, though 70% of those measured at 0.2 eV or more had the right sign. The works were compared with those of 62 pairs, mostly from liquid drops on ceramics or glass and then raised by 28% (the median by which the solid metals' calculated surface energies exceed their liquids' measured surface tensions), and were 0.76 J/m² too high on average, most of all on nitrides, SiC and diamond, and their differences were worse than predicting none (1.04 against 0.54 J/m²). The dipole is unchecked. Where two metals' barriers were calculated to differ by 0.65 eV or more, the measured difference was typically a third of that, so a ranking of metals is the calculation's, and may not hold in real contacts. The 25 electron barriers that were calculated at 0.6 eV or less, with 1.5 eV or more for holes, were 0.5 eV too low on average. About a fifth of the library was added after this comparison: most of its magnets, ordered alloys and semimetals, every crystal of over 24 atoms, and those with Pr, Nd or a noble gas. Eleven electron barriers with those metals, seven of them Cr's, were then 0.77 eV off, or 0.43 without Cr on BN, which was 2.2 eV too low. Three more were stopped unfinished.", "properties": {"electron barrier": {"bar": "missed, with an error in a change of substrate of 0.63 eV, against a bar of 0.40 and 1.31 for predicting no change", "least_change_taken_as_resolved": "0.65 eV"}, "hole barrier": {"bar": "missed, with an error in a change of substrate of 0.80 eV, against a bar of 0.40 and 1.71 for predicting no change", "least_change_taken_as_resolved": "0.8 eV"}}, "failed": {"a barrier's change between two metals on one substrate": "an error of 0.44 eV, against a bar of 0.40 and 0.38 for predicting no change", "work of separation": "an error in a change of 1.04 J/m², against a bar of 0.45 and 0.54 for predicting no change"}}, "known_limit": "Against measurements of liquid metals on crystals with a gap, this method's works of separation did worse than predicting no change. They are those of ideal, clean faces, and can be many times the measured ones, above all on diamond, SiC and nitrides.", "warnings": ["Nothing tests how far the two crystals would react in time, or whether this interface could be grown. Other faces, endings or oxygen contents can give very different values."], "substrate": {"formula": "In2Si2O7", "space_group": "C2/m", "lattice_lengths_A": [6.643, 8.621, 4.704], "face": "(010)", "cells_in_the_ending": 1, "outer_planes_before_relaxing": "In, O₂ at 0.3 Å, Si₂O₃ at 1.7 Å", "on_the_relaxed_bare_face": "each element's outermost atom lies at a depth of 0.0 Å for O, 0.1 Å for In and 1.4 Å for Si", "hse06_gap_eV": 4.78, "r2scan_rvv10_gap_without_spin_orbit_coupling_eV": 3.6, "spin_orbit_coupling_included": true, "bare_ionisation_energy_eV": 7.86, "bare_electron_affinity_eV": 3.09}, "film": {"formula": "IrO2", "space_group": "P4_2/mnm", "lattice_lengths_A": [4.47, 4.47, 3.159], "face": "(110)", "cells_in_the_ending": 1, "outer_planes_before_relaxing": "O, Ir₂O₂ at 1.2 Å, O at 2.4 Å", "on_the_relaxed_bare_face": "each element's outermost atom lies at a depth of 0.0 Å for O and 1.2 Å for Ir", "note": "The lattice lengths are the unstrained crystal's, and the bare levels the strained film's.", "bare_work_function_eV": 6.04}, "fit": "3 cells of IrO₂(110) on 2 of In₂Si₂O₇(010), with [1-1-1] along [101], in 61.0 Å² and 182 atoms; the film is strained by +2.7% and −0.9% in the plane and +0.3% along its normal", "values": {"electron_barrier_eV": 2.55, "hole_barrier_eV": 2.23, "work_of_separation_J_per_m2": 1.02, "shortest_distance_across_A": 2.09, "interface_dipole_eV": 0.41}, "standard_errors": {}, "definitions": {"electron_barrier_eV": "The substrate's conduction edge less the Fermi level.", "hole_barrier_eV": "The Fermi level less the substrate's valence edge.", "work_of_separation_J_per_m2": "The energy to part the interface into two relaxed slabs, with the film still strained.", "shortest_distance_across_A": "The shortest distance between an atom of the substrate and one of the film.", "interface_dipole_eV": "How far joining raises the film's levels against the substrate's, from where a common vacuum level puts them."}, "search": ["the learned potential PET-MAD, with D3's dispersion, relaxed 32 placings, and has a work of separation of 0.94 J/m² for this one", "In₂Si₂O₇ ends, before relaxing and in one cell of its face, in In, O₂ at 0.3 Å, Si₂O₃ at 1.7 Å", "IrO₂ ends, before relaxing and in one cell of its face, in O, Ir₂O₂ at 1.2 Å, O at 2.4 Å"], "other_endings": [], "bonding": "shortest distance across 2.09 Å (Ir–O, the film's atom first); contacts within 1.17 times their covalent radii and 0.7 Å of both atoms' shortest: Ir–O 3.3 per nm² at 2.09–2.17 Å, O–In 4.9 per nm² at 2.12–2.42 Å, Ir–In 1.6 per nm² at 2.83 Å", "structure": {"cell_A": [[3.236, 6.479, 0.0], [-6.173, 6.479, 0.0], [0.0, 0.0, 48.0]], "symbols": "In O O Si Si O O O O O In In O O Si Si O O O O O In In O O Si Si O O O O O In In O O Si Si O O O O O In In O O Si Si O O O O O In In O O Si Si O O O O O In In O O Si Si O O O O O In In O O Si Si O O O O O In In O O Si Si O O O O O In In O O Si Si O O O O O In O Ir Ir O O O O Ir Ir O O O O Ir Ir O O O O Ir Ir O O O O Ir Ir O O O O Ir Ir O O O O Ir Ir O O O O Ir Ir O O O O Ir Ir O O O O Ir Ir O O O O Ir Ir O O O O Ir Ir O O O", "substrate_atoms": 110, "positions_from_the_learned_potential_A": [[-2.21, 9.72, 7.43], [0.71, 1.8, 7.32], [-3.65, 11.16, 7.32], [1.68, 5.08, 8.67], [-4.62, 7.88, 8.67], [-3.82, 6.48, 8.42], [0.44, 4.04, 8.94], [-3.38, 8.92, 8.94], [-3.57, 11.54, 10.02], [0.63, 1.42, 10.02], [-2.2, 9.72, 10.52], [-1.47, 6.48, 11.44], [-0.07, 4.77, 11.79], [-2.87, 8.19, 11.79], [-3.81, 8.29, 13.12], [0.87, 4.67, 13.12], [-4.55, 9.72, 13.12], [-5.0, 7.19, 13.12], [2.07, 5.77, 13.12], [-2.89, 8.19, 14.46], [-0.05, 4.76, 14.46], [-1.47, 6.48, 14.78], [-2.2, 9.72, 15.77], [0.68, 1.52, 16.08], [-3.62, 11.43, 16.08], [1.63, 5.05, 17.43], [-4.57, 7.91, 17.43], [-3.82, 6.48, 17.43], [0.43, 3.95, 17.43], [-3.37, 9.01, 17.43], [-3.62, 11.43, 18.77], [0.68, 1.52, 18.77], [-2.2, 9.72, 19.09], [-1.47, 6.48, 20.08], [-0.05, 4.76, 20.39], [-2.89, 8.19, 20.39], [-3.81, 8.29, 21.74], [0.87, 4.67, 21.74], [1.62, 3.24, 21.74], [-5.0, 7.19, 21.74], [2.07, 5.77, 21.74], [-2.86, 8.19, 23.08], [-0.12, 4.78, 23.03], [-1.46, 6.51, 23.45], [-2.2, 9.66, 24.43], [0.53, 1.51, 24.85], [-3.59, 11.36, 24.6], [1.64, 5.04, 25.92], [-4.75, 7.84, 26.21], [-4.33, 6.28, 26.29], [0.25, 4.24, 25.67], [-3.33, 8.61, 25.99], [-3.92, 10.86, 27.19], [0.61, 1.83, 27.62], [-2.35, 9.56, 27.62], [-0.74, 3.24, 7.43], [-0.76, 8.28, 7.32], [-2.18, 4.68, 7.32], [-3.03, 5.08, 8.67], [0.09, 7.88, 8.67], [0.88, 6.48, 8.42], [-1.02, 10.52, 8.94], [-1.92, 2.44, 8.94], [-2.1, 5.06, 10.02], [-0.84, 7.9, 10.02], [-0.74, 3.24, 10.52], [3.23, 6.48, 11.44], [-1.54, 11.24, 11.79], [-1.4, 1.71, 11.79], [0.89, 8.29, 13.12], [-3.83, 4.67, 13.12], [-3.09, 3.24, 13.12], [-0.3, 7.19, 13.12], [-2.64, 5.77, 13.12], [-1.42, 1.72, 14.46], [-1.52, 11.24, 14.46], [-0.0, 0.0, 14.78], [-0.73, 3.24, 15.77], [-0.78, 8.0, 16.08], [-2.15, 4.96, 16.08], [-3.08, 5.05, 17.43], [0.14, 7.91, 17.43], [0.88, 6.48, 17.43], [-1.03, 10.43, 17.43], [-1.9, 2.53, 17.43], [-2.15, 4.96, 18.77], [-0.78, 8.0, 18.77], [-0.73, 3.24, 19.09], [0.0, 0.0, 20.08], [-1.52, 11.24, 20.39], [-1.42, 1.72, 20.39], [0.89, 8.29, 21.74], [-3.83, 4.67, 21.74], [-3.09, 3.24, 21.74], [-0.3, 7.19, 21.74], [-2.64, 5.77, 21.74], [-1.43, 1.67, 23.07], [-1.55, 11.19, 23.05], [-6.13, 6.47, 23.42], [-0.86, 3.25, 24.25], [-0.78, 7.85, 25.03], [-2.48, 5.04, 24.56], [-3.25, 5.1, 26.01], [0.34, 7.91, 26.24], [1.27, 6.59, 26.12], [-1.05, 10.3, 26.12], [-1.86, 2.65, 25.98], [-2.02, 5.25, 27.04], [-0.13, 8.17, 27.81], [-0.67, 3.63, 27.43], [0.41, 1.83, 40.68], [0.46, 5.06, 39.44], [-1.16, 1.82, 39.53], [-1.12, 3.82, 39.57], [-1.1, 6.31, 39.58], [0.41, 1.82, 38.27], [0.46, 5.03, 37.53], [0.41, 1.81, 36.33], [-1.11, 5.05, 36.32], [-1.07, 7.03, 36.33], [-1.15, 3.06, 36.33], [0.46, 5.05, 35.1], [0.41, 1.81, 34.36], [0.47, 5.05, 33.14], [-1.16, 1.81, 33.09], [-1.11, 3.79, 33.13], [-1.09, 6.3, 33.15], [0.39, 1.79, 31.81], [0.47, 5.06, 31.2], [0.43, 1.73, 29.8], [-1.14, 5.06, 30.04], [-1.13, 7.01, 30.0], [-1.15, 3.01, 29.62], [0.35, 5.0, 28.78], [0.51, 8.3, 40.68], [-2.68, 5.06, 39.44], [-1.06, 8.3, 39.53], [-1.02, 10.3, 39.57], [-4.24, 6.31, 39.58], [0.51, 8.3, 38.27], [-2.68, 5.03, 37.53], [0.51, 8.29, 36.33], [-4.24, 5.05, 36.32], [-4.2, 7.03, 36.33], [-1.05, 9.54, 36.33], [-2.67, 5.05, 35.1], [0.51, 8.29, 34.36], [-2.67, 5.05, 33.18], [-1.05, 8.29, 33.12], [-1.01, 10.28, 33.15], [-4.25, 6.3, 33.16], [0.54, 8.29, 31.82], [-2.67, 5.07, 31.29], [0.44, 8.22, 29.81], [-4.24, 5.05, 30.05], [-4.17, 7.0, 29.87], [-1.07, 9.5, 30.03], [-2.71, 4.79, 28.96], [-2.63, 8.3, 40.68], [-2.58, 11.54, 39.44], [-4.19, 8.3, 39.53], [-4.15, 10.3, 39.57], [2.04, 6.31, 39.58], [-2.63, 8.3, 38.27], [-2.58, 11.51, 37.53], [-2.63, 8.29, 36.33], [2.03, 5.05, 36.32], [2.07, 7.03, 36.33], [-4.18, 9.54, 36.33], [-2.58, 11.53, 35.1], [-2.62, 8.29, 34.36], [-2.59, 11.53, 33.15], [-4.2, 8.28, 33.13], [-4.16, 10.27, 33.14], [2.03, 6.3, 33.14], [-2.63, 8.26, 31.98], [-2.61, 11.54, 31.22], [-2.65, 8.26, 29.94], [2.02, 5.01, 29.93], [2.05, 6.98, 29.76], [-4.21, 9.49, 29.91], [-2.46, 11.44, 28.84]], "relaxed_positions_A": [[-2.21, 9.72, 7.43], [0.71, 1.8, 7.32], [-3.65, 11.16, 7.32], [1.68, 5.08, 8.67], [-4.62, 7.88, 8.67], [-3.82, 6.48, 8.42], [0.44, 4.04, 8.94], [-3.38, 8.92, 8.94], [-3.57, 11.54, 10.02], [0.63, 1.42, 10.02], [-2.2, 9.72, 10.52], [-1.47, 6.48, 11.44], [-0.07, 4.77, 11.79], [-2.87, 8.19, 11.79], [-3.81, 8.29, 13.12], [0.87, 4.67, 13.12], [-4.55, 9.72, 13.12], [-5.0, 7.19, 13.12], [2.07, 5.77, 13.12], [-2.89, 8.19, 14.46], [-0.05, 4.76, 14.46], [-1.47, 6.48, 14.78], [-2.2, 9.72, 15.77], [0.68, 1.52, 16.08], [-3.62, 11.43, 16.08], [1.63, 5.05, 17.43], [-4.57, 7.91, 17.43], [-3.82, 6.48, 17.43], [0.43, 3.95, 17.43], [-3.37, 9.01, 17.43], [-3.62, 11.43, 18.77], [0.68, 1.52, 18.77], [-2.2, 9.72, 19.09], [-1.47, 6.48, 20.08], [-0.05, 4.76, 20.39], [-2.89, 8.19, 20.39], [-3.81, 8.29, 21.74], [0.87, 4.67, 21.74], [1.62, 3.24, 21.74], [-5.0, 7.19, 21.74], [2.07, 5.77, 21.74], [-2.87, 8.18, 23.09], [-0.12, 4.77, 23.02], [-1.44, 6.5, 23.44], [-2.23, 9.66, 24.42], [0.56, 1.58, 24.85], [-3.6, 11.39, 24.63], [1.59, 5.06, 25.92], [-4.74, 7.83, 26.22], [-4.4, 6.25, 26.26], [0.13, 4.43, 25.61], [-3.27, 8.52, 26.03], [-4.08, 10.68, 27.14], [0.57, 1.81, 27.61], [-2.33, 9.62, 27.58], [-0.74, 3.24, 7.43], [-0.76, 8.28, 7.32], [-2.18, 4.68, 7.32], [-3.03, 5.08, 8.67], [0.09, 7.88, 8.67], [0.88, 6.48, 8.42], [-1.02, 10.52, 8.94], [-1.92, 2.44, 8.94], [-2.1, 5.06, 10.02], [-0.84, 7.9, 10.02], [-0.74, 3.24, 10.52], [3.23, 6.48, 11.44], [-1.54, 11.24, 11.79], [-1.4, 1.71, 11.79], [0.89, 8.29, 13.12], [-3.83, 4.67, 13.12], [-3.09, 3.24, 13.12], [-0.3, 7.19, 13.12], [-2.64, 5.77, 13.12], [-1.42, 1.72, 14.46], [-1.52, 11.24, 14.46], [0.0, 0.0, 14.78], [-0.73, 3.24, 15.77], [-0.78, 8.0, 16.08], [-2.15, 4.96, 16.08], [-3.08, 5.05, 17.43], [0.14, 7.91, 17.43], [0.88, 6.48, 17.43], [-1.03, 10.43, 17.43], [-1.9, 2.53, 17.43], [-2.15, 4.96, 18.77], [-0.78, 8.0, 18.77], [-0.73, 3.24, 19.09], [0.0, 0.0, 20.08], [-1.52, 11.24, 20.39], [-1.42, 1.72, 20.39], [0.89, 8.29, 21.74], [-3.83, 4.67, 21.74], [-3.09, 3.24, 21.74], [-0.3, 7.19, 21.74], [-2.64, 5.77, 21.74], [-1.43, 1.67, 23.08], [-1.57, 11.19, 23.05], [-6.13, 6.48, 23.42], [-0.88, 3.26, 24.25], [-0.73, 7.82, 25.0], [-2.51, 5.05, 24.53], [-3.26, 5.12, 25.98], [0.34, 7.9, 26.25], [1.33, 6.62, 26.26], [-1.05, 10.3, 26.07], [-1.86, 2.66, 26.0], [-2.05, 5.29, 27.04], [-0.26, 8.19, 27.79], [-0.64, 3.67, 27.39], [0.35, 1.85, 40.62], [0.4, 5.09, 39.38], [-1.22, 1.85, 39.47], [-1.18, 3.84, 39.52], [-1.16, 6.33, 39.52], [0.35, 1.84, 38.22], [0.4, 5.05, 37.47], [0.35, 1.83, 36.27], [-1.17, 5.07, 36.27], [-1.13, 7.05, 36.28], [-1.21, 3.08, 36.27], [0.4, 5.07, 35.04], [0.35, 1.83, 34.3], [0.4, 5.06, 33.1], [-1.22, 1.81, 33.05], [-1.18, 3.8, 33.09], [-1.16, 6.32, 33.09], [0.32, 1.78, 31.78], [0.4, 5.02, 31.17], [0.36, 1.68, 29.77], [-1.2, 4.98, 30.02], [-1.2, 6.94, 29.96], [-1.22, 2.94, 29.62], [0.3, 4.98, 28.77], [0.45, 8.33, 40.62], [-2.74, 5.09, 39.38], [-1.12, 8.33, 39.47], [-1.08, 10.32, 39.52], [-4.3, 6.33, 39.52], [0.45, 8.32, 38.22], [-2.74, 5.05, 37.47], [0.45, 8.31, 36.27], [-4.31, 5.07, 36.27], [-4.26, 7.05, 36.28], [-1.11, 9.56, 36.27], [-2.74, 5.07, 35.04], [0.45, 8.31, 34.3], [-2.74, 5.07, 33.13], [-1.1, 8.31, 33.07], [-1.07, 10.3, 33.11], [-4.31, 6.31, 33.09], [0.49, 8.27, 31.8], [-2.74, 5.02, 31.24], [0.37, 8.17, 29.78], [-4.31, 4.98, 30.03], [-4.24, 6.93, 29.85], [-1.15, 9.44, 29.99], [-2.78, 4.7, 28.94], [-2.69, 8.33, 40.62], [-2.64, 11.57, 39.38], [-4.26, 8.33, 39.47], [-4.21, 10.32, 39.52], [1.97, 6.33, 39.52], [-2.69, 8.32, 38.22], [-2.64, 11.53, 37.47], [-2.69, 8.31, 36.27], [1.97, 5.07, 36.27], [2.01, 7.05, 36.28], [-4.25, 9.56, 36.27], [-2.64, 11.55, 35.04], [-2.69, 8.31, 34.3], [-2.65, 11.54, 33.1], [-4.27, 8.31, 33.07], [-4.22, 10.29, 33.11], [1.97, 6.31, 33.09], [-2.69, 8.38, 31.9], [-2.67, 11.5, 31.18], [-2.72, 8.16, 29.97], [1.95, 4.96, 29.93], [1.98, 6.93, 29.75], [-4.27, 9.45, 29.91], [-2.55, 11.4, 28.79]], "largest_force_eV_per_A": 0.063}, "run_times": ["structure search with the learned potential PET-MAD and D3 (182 atoms): 656 s on 16 vCPUs (AMD EPYC).", "r²SCAN+rVV10 potentials and edges of a bulk crystal in our DFT code (11 atoms): 7 s on 16 vCPUs (AMD EPYC).", "HSE06 band edges of a bulk crystal in our DFT code (11 atoms): 8 s on 16 vCPUs (AMD EPYC).", "r²SCAN+rVV10 relaxation of a slab in our DFT code, 3 runs (72 to 182 atoms): 76 to 1,013 s each on 16 vCPUs (AMD EPYC).", "r²SCAN+rVV10 single point of a slab in our DFT code (182 atoms): 171 s on 60 vCPUs (AMD EPYC).", "r²SCAN+rVV10 single point of a slab in our DFT code, 2 runs (72 to 110 atoms): 73 to 130 s each on 16 vCPUs (AMD EPYC)."]}